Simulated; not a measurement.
{"property": "cleavage", "host": "CdSe", "host_structure": "wurtzite", "plane": "(1 0 -1 0)", "series": ["The cleavage of wurtzite CdSe", "The cleavage of wurtzite crystals on (1 0 -1 0)"], "definition": "The work of separation is the energy to part the crystal at a cut, per unit area, and so is the sum of the two new faces' energies. The rigid one moves the two sides apart with no atom relaxed, and the traction is its slope with the opening. The cut is the one with the lowest relaxed work that was found in the plane's own cell, and the lowest work also counts any wider cell that was searched. Griffith's toughness is the stress intensity at which a sharp mode-I crack on this plane releases the lowest work, by anisotropic elasticity in plane strain. It is given as a range over the directions of the crack's front. It leaves out lattice trapping and plastic flow, so a ductile metal's real toughness is far higher. The z axis is the plane's normal, so a slab's upper face is (1 0 -1 0).", "method": "r²SCAN in VASP 6.6.1 (a patched build), on 20 atoms that are 18.8 Å thick, in a cell of 4.34 × 7.07 Å, with about 12.5 Å of vacuum once they're apart. The learned potential PET-MAD ranked 10 cuts of the plane's own cell, and searched the lowest for other forms, in 50 relaxations from shakes and bursts of heat. It searched 3 doubled cells and the 2×2 one likewise, for reconstructions and stepped cuts, in 1654 more. r²SCAN then relaxed the starts that are listed, and every value and structure here is DFT's. No atom was added or removed, and a reconstruction of a longer period would be missed. Proposed forms in which a layer peels off were left out, since in a metastable crystal they begin another phase. So were clean faces on which the search's heat or hard shakes had put an atom on another element's site, or sunk one metal below another, which takes diffusion. The slab's middle, with 4 of its atoms, was held as in the crystal. The rest was relaxed on 16 k-points, and the energy is on 48 k-points, with Gaussian smearing of 0.1 eV and, where its faces differ, a dipole correction. A relaxation had that only if the slab has a gap and its two vacuum levels differ by over 1 eV. The closed cell has the same points in the plane, and its cut was opened by lengthening its third vector, with fewer points along that as it opens. All values are from plane waves to 600 eV and the PAW datasets Cd_GW and Se_GW. Stresses were corrected for the basis's Pulay stress. Moments, parallel on each face, were tried on the atoms that lose bonds, in the rigid cut and in any low slab with a gap under 0.6 eV. A magnetic state is given if it's over 4 meV lower, so where moments are just setting in, a traction can be too high by a few per cent of the peak. PBEsol and r²SCAN+rVV10 repeated the key energies, and the traction at r²SCAN's peak, as single points on its structures, strained to their own lattices, but for r²SCAN+rVV10, which is on r²SCAN's. HSE06 repeated the relaxed work on the unstrained structures and 8 k-points, with r²SCAN's change to the finer mesh added. The other functionals had the starting moments of r²SCAN's magnetic states, and tried no others. Bader's charges are from critic2. Neighbours are listed out to 3.24 Å, or to 1.22 times the nearest one's distance if that is more, and gaps are those on the k-mesh. There is no spin–orbit coupling, zero-point motion or temperature.", "known_errors": "On the cases calculated so far, the main method missed its check against published measurements, most of them taken from abstracts or at second hand: Griffith's toughness was off by 31% (0.18 MPa√m) at the median of 37 measured planes of brittle crystals, and too low in 25, and the order was right in 92% of the pairs whose measurements differ by over 30%. The plane of lowest toughness was one that is seen to cleave most readily in 36 of 47 crystals. In a sample of planes, a finer k-mesh or a thicker slab moved the work by under 1%, but by 3% where a face reconstructs deeply. Single points in a second code, our DFT code, on the same structures gave most works within 2%, and all within about 4%. With dispersion a slab still attracts its images: twice the vacuum raised such functionals' works by up to 0.013 J/m², which is 3% of a layered crystal's. A harder search of the wider cells was then added wherever a wider form competes, except in metallic elements, but such a plane may have a still lower one. The traction is that of the cut of the lowest rigid work, and on the learned potential another cut's peak is over 10% lower in 4% of planes.", "rigid_work_of_separation_J_per_m2": {"r2SCAN": 1.176, "PBEsol": 1.141, "r2SCAN+rVV10": 1.382}, "relaxed_work_of_separation_J_per_m2": {"r2SCAN": 0.656, "PBEsol": 0.611, "r2SCAN+rVV10": 0.85, "HSE06": 0.575}, "agreement_on_the_lowest_work": "The methods span 0.275 J/m², or 41% of their mean size.", "peak_traction_GPa": {"r2SCAN": 8.24, "PBEsol": 8.4, "r2SCAN+rVV10": 8.9}, "agreement_on_the_traction": "The methods span 0.66 GPa, or 8% of their mean size.", "opening_at_the_peak_r2SCAN_ang": 0.51, "Griffith_toughness_r2SCAN_MPa_sqrt_m": [0.173, 0.178], "stiffness_along_the_normal_r2SCAN_GPa": 72, "cut": {"bonds_broken_in_the_cell": "2 Cd–Se of 2.65 Å", "outermost_atoms": "1 Cd + 1 Se on both faces", "gap_between_its_atomic_planes_ang": 2.5, "bonds_broken_per_nm2": 6.5, "rigid_work_per_broken_bond_r2SCAN_eV": 1.13}, "perfect_crystal_r2SCAN": {"space_group": "P6_3mc (186)", "conventional_cell_to_which_the_indices_refer": {"a_ang": 4.337, "c_ang": 7.075, "gamma": 120.0}, "gap_eV": 1.09, "atoms": [{"element": "Cd", "neighbours_ang": "4 Se at 2.655", "bader_charge_e": 0.81}, {"element": "Se", "neighbours_ang": "4 Cd at 2.655", "bader_charge_e": -0.81}]}, "rigid_opening_r2SCAN": {"columns": ["opening_ang", "energy_J_per_m2", "traction_GPa", "gap_eV"], "rows": ["0 | 0.0 | 0.0 | 1.09", "0.15 | 0.041 | 4.91 | 1.06", "0.3 | 0.135 | 7.31 | 1.04", "0.45 | 0.253 | 8.17 | 1.01", "0.51 | 0.302 | 8.24 | 0.99", "0.6 | 0.376 | 8.13 | 0.97", "0.8 | 0.532 | 7.33 | 0.93", "1.05 | 0.698 | 5.91 | 0.89", "1.4 | 0.87 | 3.99 | 0.84", "1.9 | 1.017 | 2.09 | 0.81", "2.6 | 1.113 | 0.8 | 0.81", "3.6 | 1.157 | 0.23 | 0.84", "apart | 1.176 | – | 0.86"]}, "starts_on_the_coarser_mesh_r2SCAN": [{"start": "the rigid cut", "work_J_per_m2": 0.66, "ended": "as the one given"}, {"start": "a shake of the best", "work_J_per_m2": 0.66}], "relaxed_slab_r2SCAN": {"slab_gap_eV": 1.36, "ionisation_energy_of_the_highest_filled_level_which_may_be_a_surface_state_eV": 5.95, "outermost_atoms_of_either_face": [{"element": "Se", "depth_ang": 0.0, "moved_outwards_ang": 0.21, "moved_sideways_ang": 0.18, "neighbours_ang": "1 Cd at 2.529, 2 Cd at 2.630", "bader_charge_e": -0.72}, {"element": "Cd", "depth_ang": 0.84, "moved_outwards_ang": -0.63, "moved_sideways_ang": 0.45, "neighbours_ang": "1 Se at 2.529, 2 Se at 2.617", "bader_charge_e": 0.75}, {"element": "Cd", "depth_ang": 1.34, "moved_outwards_ang": 0.12, "moved_sideways_ang": 0.06, "neighbours_ang": "2 Se at 2.630, 1 Se at 2.700, 1 Se at 2.736", "bader_charge_e": 0.79}, {"element": "Se", "depth_ang": 1.49, "moved_outwards_ang": -0.02, "moved_sideways_ang": 0.02, "neighbours_ang": "2 Cd at 2.617, 1 Cd at 2.676, 1 Cd at 2.736", "bader_charge_e": -0.79}], "structure": {"cell_ang": [[4.337, 0.0, 0.0], [0.0, 7.075, 0.0], [0.0, 0.0, 28.8]], "atoms_ang": ["Cd 0.000 -0.451 6.878", "Se 0.000 -2.838 6.042", "Cd 2.169 -3.481 7.384", "Se 2.169 -6.213 7.527", "Cd 2.169 -0.008 10.058", "Se 2.169 -2.669 9.959", "Cd 4.337 -3.507 11.239", "Se 4.337 -6.178 11.274", "Cd 4.337 -0.004 13.762", "Se 4.337 -2.663 13.762", "Cd 6.506 -3.541 15.014", "Se 6.506 -6.201 15.014", "Cd 6.506 0.031 17.537", "Se 6.506 -2.641 17.503", "Cd 8.674 -3.545 18.719", "Se 8.674 -6.206 18.818", "Cd 8.674 0.056 21.393", "Se 8.674 -2.676 21.250", "Cd 10.843 -3.988 21.899", "Se 10.843 -6.375 22.735"]}}, "run_times": ["r²SCAN relaxation of the crystal, in VASP (4 atoms): 468 s on 16 vCPUs (AMD EPYC).", "a search of cuts and their faces on the learned potential PET-MAD (20 atoms): 93 s on 16 vCPUs (AMD EPYC).", "r²SCAN relaxation of a slab, in VASP (20 atoms): 868 s on 16 vCPUs (AMD EPYC).", "r²SCAN relaxation of a slab, from a shake, in VASP (20 atoms): 1,247 s on 16 vCPUs (AMD EPYC).", "r²SCAN single point of the closed cell, in VASP, 2 runs (20 atoms): 95 to 408 s each on 16 vCPUs (AMD EPYC, Intel Xeon).", "r²SCAN single point of a slab, in VASP, 3 runs (20 atoms): 168 to 2,711 s each on 16 vCPUs (AMD EPYC, Intel Xeon).", "r²SCAN single point of a partly opened cut, in VASP, 11 runs (20 atoms): 246 to 872 s each on 16 vCPUs (AMD EPYC, Intel Xeon).", "PBEsol relaxation of the crystal, in VASP (4 atoms): 49 s on 16 vCPUs (AMD EPYC).", "PBEsol single point of the closed cell, in VASP (20 atoms): 170 s on 16 vCPUs (AMD EPYC).", "PBEsol single point of a slab, in VASP, 2 runs (20 atoms): 281 to 321 s each on 16 vCPUs (AMD EPYC, Intel Xeon).", "PBEsol single point of a partly opened cut, in VASP (20 atoms): 282 s on 16 vCPUs (AMD EPYC).", "r²SCAN+rVV10 single point of the closed cell, in VASP (20 atoms): 375 s on 16 vCPUs (AMD EPYC).", "r²SCAN+rVV10 single point of a slab, in VASP, 2 runs (20 atoms): 545 to 683 s each on 16 vCPUs (AMD EPYC).", "r²SCAN+rVV10 single point of a partly opened cut, in VASP (20 atoms): 751 s on 16 vCPUs (AMD EPYC).", "HSE06 single point of the closed cell, in VASP (20 atoms): 1,418 s on 32 vCPUs (AMD EPYC).", "HSE06 single point of a slab, in VASP (20 atoms): 1,864 s on 32 vCPUs (AMD EPYC).", "a search of faces in a wider cell on the learned potential PET-MAD, 4 runs (40 to 80 atoms): 918 to 4,120 s each on 16 vCPUs (AMD EPYC, Intel Xeon).", "r²SCAN phonons and stiffness of the unstrained crystal, in VASP (32 atoms): 1,950 s on 32 vCPUs (Intel Xeon)."]}